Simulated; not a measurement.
{"series": "Thermal ALD on Mo₅Si₃(110) from MoOCl4", "what_changes": "the co-reactant", "about": "These values are gathered from the members' own records, and the series may have further members that aren't given here. A pair of members is compared in the methods that have both. The methods disagree on it if two put it in opposite orders, each by more than any stated margin, and it's otherwise too close to tell if one is within that margin. Signs are counted likewise. A percentage is null where the mean size is within the margin. Agreement between methods doesn't show that they're right.", "quantities": [{"quantity": "the width of the film's window of self-limited growth up to 400 °C, in K (25 for each temperature in it)", "methods_and_checks": ["Our own mean-field simulations of thermal ALD on one face of the film, every 25 °C from 50 to 650 °C, with rate constants from plane-wave DFT: rev-vdW-DF2's structures and vibrations, and each functional's single points. Doses are 10 Pa of the precursor for 2 s and 100 Pa of each co-reactant for 10 s. optB88-vdW is close kin to rev-vdW-DF2, and RPBE has no dispersion, which can give a molecule a false barrier to landing. The model has only the film's own surface and buries free carbon only where a quantity says so, so it can miss the decomposition that ends a real window. It assumes that by-products never return, so that an uphill cycle can run, that a dose of Si or B limits itself, and that just one layer of a compound film can react in a cycle, and mixes freely. It also assumes that H and a co-reactant's own species don't crowd the precursor's, though in DFT's layers they do. Many windows rest on that, so a note gives rev-vdW-DF2's value with shared crowding where it differs. Each cycle has its own list of steps, whose choice can change a carbon-bearing precursor's growth hundreds of times, and decide whether there is any. A full layer can jam, since a step's products need their whole size in it, which can give a false lack of growth. Growth can be very sensitive to those sizes: making one residue 7% smaller cut one cycle's a hundredfold, and giving fragments that differ only in H their own sizes, in place of one, moved some onsets by over 200 K, in several functionals alike. Growth counts as the film's where it's near its composition, the precursor doesn't go on depositing with its residues, and no one foreign solid stays favoured, with over one atom a nm² of its foreign elements on the face, through all the doses (in unlimited growth, the precursor's) of the last cycle, or of most of the last ones where they swing. One usually is after some dose, so a real film may be impure. Growth doesn't count as self-limited where a longer dose of the precursor, or of a co-reactant with Al or Zn, was found to raise the deposit steeply, to several layers. All four functionals put every checked deposition from a halide, a carbonyl or RuO4 too far uphill, by about half of its enthalpy's mean size, so a lack of growth, or etching, may be false even where they agree. This model missed our pass mark against published processes (70% of each outcome right, and temperatures within 50 K, better than guessing their median and 75% in order). So did an earlier version, whose cases guided its changes. It ran at its own doses, on flat faces, and is fitted to no case, but wasn't built blind to any. Growth counted, self-limited or not, at any temperature that the paper tried, unless one foreign solid stayed favoured. The figures are rev-vdW-DF2's. Its new cases are too few for a pass. Of 6 processes that grew the metal, it grew it in 3, but all of those are just old cases with one more dose. In 6 that grew an oxide or a nitride, it grew no metal, but nothing else either. For 7 precursors, its temperatures of decomposition were a mean 219 K from the published ones (42% of the absolute temperature; +162 K with its sign), or 120 K (23%; +40 K) if their carbon can become graphite, against 85 K for guessing their median. Many of the published ones are only upper bounds, and one is disputed. On the old cases, which are no test of the changes, it grew the metal in 19 of the 24 that did (RPBE in 4, and rev-vdW-DF2 in 2 if every adsorbate crowds every other), and wrongly in 3 of the 11 that didn't. It was off by 78 K (16%; +58 K) in 18 lowest reported temperatures of growth, against 47 K for guessing, and by 267 K (50%; +255 K) in 8 of decomposition, or 126 K (24%; +37 K) with graphite, against 86 K. Temperatures outside 50 to 650 °C count as those ends, and without graphite 9 of the 15 precursors didn't decompose below 650 °C. Most of the processes that grew the metal burn the ligands of Ru, Rh or Ir, and none confirms the model's growth from a chloride, or of a silicide or an aluminide. The model also missed our pass mark on published processes for Co, Cu, Ni, Pt, W and four nitrides, with no silicide or aluminide among them. They were listed beforehand, but the model was then changed after runs on closely related cycles, and a few weren't calculated. In rev-vdW-DF2 it grew the metal in 13 of 15 that did (7 if every adsorbate crowds every other, and 4 in RPBE), though two of those were only a Cu precursor's own decomposition. The count stayed at 13 until more of nitrogen's steps were added, which made it 14, but that came after these results had been seen, so the gain is no test. It grew the metal in just 2 of 12 more that had been set aside as poorer tests. It grew a conducting nitride in 2 of 10 that did, and only from 450 °C. Of 28 that gave an oxide, another nitride or nothing, it wrongly grew the conductor in 11 (4 with that crowding), and nothing in 14. With O₂ or O₃ as the only co-reactant, all 12 processes of Co, Cu, Ni and W really gave oxides, but it gave the metal in 7. It was off by a mean 122 K (23% of the absolute temperature; +89 K with its sign) in 11 lowest reported temperatures of growth, most of all on the nitrides, against 79 K for guessing their median. In 11 temperatures of decomposition, many only bounds and none on Cu or Ni, it was off by 264 K (51%; +264 K), or 135 K (26%; +84 K) with graphite, against 66 K. Those figures count as 650 °C the 2 that didn't grow below that, and the 7 that didn't decompose (1 with graphite)."], "members": [{"member": "Si2Cl6 and then H2", "note": "SiO leaves as fast as its vapour pressure in the model allows at 550 and 600 °C in rev-vdW-DF2. That rate is an upper bound, and the pressure can be several powers of ten off, so any etching, onset or end of growth there is unsure. Up to 400 °C the film is etched as MoO2Cl2 in only some functionals (375 to 400 °C in rev-vdW-DF2), so that may be their error. Up to 400 °C the film is etched as MoOCl3 in only some functionals (375 to 400 °C in optB88-vdW; 225 and 275 to 400 °C in RPBE), so that may be their error. Near or below the simulated amounts of O*, DFT's layers rebuild the face or react, so their saturation is unsure, and a real face may go on reacting.", "rev-vdW-DF2": 0.0, "r²SCAN+rVV10": 0.0, "optB88-vdW": 0.0, "RPBE": 0.0}, {"member": "Si2H6", "note": "SiO leaves as fast as its vapour pressure in the model allows at 550 to 650 °C in rev-vdW-DF2; 550 to 650 °C in optB88-vdW; 425 to 475 °C in RPBE. That rate is an upper bound, and the pressure can be several powers of ten off, so any etching, onset or end of growth there is unsure. At 325 °C in RPBE the cycles don't settle, but swing, and their mean is given. Such swings need the model's uniform layer, and may not be real. Up to 400 °C the film is etched as MoOCl3 in only some functionals (225 to 400 °C in RPBE), so that may be their error. Near or below the simulated amounts of O*, DFT's layers rebuild the face or react, so their saturation is unsure, and a real face may go on reacting.", "rev-vdW-DF2": 0.0, "r²SCAN+rVV10": 0.0, "optB88-vdW": 0.0, "RPBE": 0.0}, {"member": "Si3H8", "note": "SiO leaves as fast as its vapour pressure in the model allows at 550 to 650 °C in rev-vdW-DF2; 550 to 650 °C in optB88-vdW; 425 to 475 °C in RPBE. That rate is an upper bound, and the pressure can be several powers of ten off, so any etching, onset or end of growth there is unsure. At 325 °C in RPBE the cycles don't settle, but swing, and their mean is given. Such swings need the model's uniform layer, and may not be real. Up to 400 °C the film is etched as MoOCl3 in only some functionals (225 to 400 °C in RPBE), so that may be their error. Near or below the simulated amounts of O*, DFT's layers rebuild the face or react, so their saturation is unsure, and a real face may go on reacting.", "rev-vdW-DF2": 0.0, "r²SCAN+rVV10": 0.0, "optB88-vdW": 0.0, "RPBE": 0.0}, {"member": "SiCl4 and then H2", "note": "SiO leaves as fast as its vapour pressure in the model allows at 600 °C in rev-vdW-DF2. That rate is an upper bound, and the pressure can be several powers of ten off, so any etching, onset or end of growth there is unsure. Up to 400 °C the film is etched as MoOCl3 in only some functionals (225 and 275 to 400 °C in RPBE), so that may be their error. Near or below the simulated amounts of O*, DFT's layers rebuild the face or react, so their saturation is unsure, and a real face may go on reacting.", "rev-vdW-DF2": 0.0, "r²SCAN+rVV10": 0.0, "optB88-vdW": 0.0, "RPBE": 0.0}, {"member": "SiH2Cl2", "note": "SiO leaves as fast as its vapour pressure in the model allows at 550 to 650 °C in rev-vdW-DF2; 550 to 650 °C in optB88-vdW; 425 to 475 °C in RPBE. That rate is an upper bound, and the pressure can be several powers of ten off, so any etching, onset or end of growth there is unsure. Up to 400 °C the film is etched as MoOCl3 in only some functionals (250 to 400 °C in RPBE), so that may be their error. Up to 400 °C the film is etched as MoCl4 in only some functionals (225 °C in RPBE), so that may be their error. Near or below the simulated amounts of O*, DFT's layers rebuild the face or react, so their saturation is unsure, and a real face may go on reacting.", "rev-vdW-DF2": 0.0, "r²SCAN+rVV10": 0.0, "optB88-vdW": 0.0, "RPBE": 0.0}, {"member": "SiH2I2", "note": "SiO leaves as fast as its vapour pressure in the model allows at 550 to 650 °C in rev-vdW-DF2; 550 to 650 °C in optB88-vdW; 425 to 475 °C in RPBE. That rate is an upper bound, and the pressure can be several powers of ten off, so any etching, onset or end of growth there is unsure. Up to 400 °C the film is etched as MoOCl3 in only some functionals (250 to 400 °C in RPBE), so that may be their error. Near or below the simulated amounts of O*, DFT's layers rebuild the face or react, so their saturation is unsure, and a real face may go on reacting.", "rev-vdW-DF2": 0.0, "r²SCAN+rVV10": 0.0, "optB88-vdW": 0.0, "RPBE": 0.0}, {"member": "SiH3CH3", "note": "SiO leaves as fast as its vapour pressure in the model allows at 550 to 650 °C in rev-vdW-DF2; 550 to 650 °C in optB88-vdW; 425 to 475 °C in RPBE. That rate is an upper bound, and the pressure can be several powers of ten off, so any etching, onset or end of growth there is unsure. Up to 400 °C the film is etched as MoOCl3 in only some functionals (200 to 400 °C in RPBE), so that may be their error. Near or below the simulated amounts of O*, DFT's layers rebuild the face or react, so their saturation is unsure, and a real face may go on reacting.", "rev-vdW-DF2": 0.0, "r²SCAN+rVV10": 0.0, "optB88-vdW": 0.0, "RPBE": 0.0}, {"member": "SiH3Cl", "note": "SiO leaves as fast as its vapour pressure in the model allows at 550 to 650 °C in rev-vdW-DF2; 550 to 650 °C in optB88-vdW; 425 to 475 °C in RPBE. That rate is an upper bound, and the pressure can be several powers of ten off, so any etching, onset or end of growth there is unsure. At 325 °C in RPBE the cycles don't settle, but swing, and their mean is given. Such swings need the model's uniform layer, and may not be real. Up to 400 °C the film is etched as MoOCl3 in only some functionals (225 to 400 °C in RPBE), so that may be their error. Near or below the simulated amounts of O*, DFT's layers rebuild the face or react, so their saturation is unsure, and a real face may go on reacting.", "rev-vdW-DF2": 0.0, "r²SCAN+rVV10": 0.0, "optB88-vdW": 0.0, "RPBE": 0.0}, {"member": "SiH3N(CH3)2", "note": "SiO leaves as fast as its vapour pressure in the model allows at 550 to 650 °C in rev-vdW-DF2; 550 to 650 °C in optB88-vdW; 425 to 475 °C in RPBE. That rate is an upper bound, and the pressure can be several powers of ten off, so any etching, onset or end of growth there is unsure. At 325 °C in RPBE the cycles don't settle, but swing, and their mean is given. Such swings need the model's uniform layer, and may not be real. Up to 400 °C the film is etched as MoOCl3 in only some functionals (200 to 400 °C in RPBE), so that may be their error. Near or below the simulated amounts of O*, DFT's layers rebuild the face or react, so their saturation is unsure, and a real face may go on reacting.", "rev-vdW-DF2": 0.0, "r²SCAN+rVV10": 0.0, "optB88-vdW": 0.0, "RPBE": 0.0}, {"member": "SiH4", "note": "SiO leaves as fast as its vapour pressure in the model allows at 550 to 650 °C in rev-vdW-DF2; 550 to 650 °C in optB88-vdW; 425 to 475 °C in RPBE. That rate is an upper bound, and the pressure can be several powers of ten off, so any etching, onset or end of growth there is unsure. At 325 °C in RPBE the cycles don't settle, but swing, and their mean is given. Such swings need the model's uniform layer, and may not be real. Up to 400 °C the film is etched as MoOCl3 in only some functionals (225 to 400 °C in RPBE), so that may be their error. Near or below the simulated amounts of O*, DFT's layers rebuild the face or react, so their saturation is unsure, and a real face may go on reacting.", "rev-vdW-DF2": 0.0, "r²SCAN+rVV10": 0.0, "optB88-vdW": 0.0, "RPBE": 0.0}, {"member": "SiH4 and then H2", "note": "SiO leaves as fast as its vapour pressure in the model allows at 550 to 650 °C in rev-vdW-DF2; 550 to 650 °C in optB88-vdW; 425 to 475 °C in RPBE. That rate is an upper bound, and the pressure can be several powers of ten off, so any etching, onset or end of growth there is unsure. At 325 °C in RPBE the cycles don't settle, but swing, and their mean is given. Such swings need the model's uniform layer, and may not be real. Up to 400 °C the film is etched as MoOCl3 in only some functionals (225 to 400 °C in RPBE), so that may be their error. Near or below the simulated amounts of O*, DFT's layers rebuild the face or react, so their saturation is unsure, and a real face may go on reacting.", "rev-vdW-DF2": 0.0, "r²SCAN+rVV10": 0.0, "optB88-vdW": 0.0, "RPBE": 0.0}, {"member": "SiHCl3 and then H2", "note": "Up to 400 °C the film is etched as MoOCl3 in only some functionals (400 °C in rev-vdW-DF2; 225 and 275 to 400 °C in RPBE), so that may be their error. Up to 400 °C the film is etched as MoCl4 in only some functionals (400 °C in optB88-vdW), so that may be their error. In rev-vdW-DF2 at 400 °C a dose converts or removes nearly all of the main solid in the one layer within reach, so with a deeper reach it might go on. Near or below the simulated amounts of O*, DFT's layers rebuild the face or react, so their saturation is unsure, and a real face may go on reacting.", "rev-vdW-DF2": 0.0, "r²SCAN+rVV10": 0.0, "optB88-vdW": 0.0, "RPBE": 0.0}], "agreement": {"margin": 25.0, "all methods but RPBE": {"on_each_member's_sign": {"agree": 0, "disagree": 0, "too_close_to_tell": 12}, "on_each_pair's_order": {"agree": 0, "disagree": 0, "too_close_to_tell": 66}}, "all methods": {"on_each_member's_sign": {"agree": 0, "disagree": 0, "too_close_to_tell": 12}, "on_each_pair's_order": {"agree": 0, "disagree": 0, "too_close_to_tell": 66}}, "r²SCAN+rVV10 against rev-vdW-DF2": {"on_each_member's_sign": {"agree": 0, "disagree": 0, "too_close_to_tell": 12}, "on_each_pair's_order": {"agree": 0, "disagree": 0, "too_close_to_tell": 66}, "mean_difference": 0.0, "mean_absolute_difference_as_percent_of_the_mean_size": null, "mean_absolute_difference_in_changes_between_members_as_percent_of_their_mean_size": null}, "optB88-vdW against rev-vdW-DF2": {"on_each_member's_sign": {"agree": 0, "disagree": 0, "too_close_to_tell": 12}, "on_each_pair's_order": {"agree": 0, "disagree": 0, "too_close_to_tell": 66}, "mean_difference": 0.0, "mean_absolute_difference_as_percent_of_the_mean_size": null, "mean_absolute_difference_in_changes_between_members_as_percent_of_their_mean_size": null}, "RPBE against rev-vdW-DF2": {"on_each_member's_sign": {"agree": 0, "disagree": 0, "too_close_to_tell": 12}, "on_each_pair's_order": {"agree": 0, "disagree": 0, "too_close_to_tell": 66}, "mean_difference": 0.0, "mean_absolute_difference_as_percent_of_the_mean_size": null, "mean_absolute_difference_in_changes_between_members_as_percent_of_their_mean_size": null}}}]}